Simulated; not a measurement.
{"reaction": "Ga(C2H5)F2 + Zn(C2H5)2 → Ga(C2H5)2F + Zn(C2H5)F", "what": "Exchange of ligands in the gas: F on Ga changes places with C2H5 on the Zn of Zn(C2H5)2.", "about": "One reaction of two uncharged molecules in the gas. The first is a precursor for atomic layer or chemical vapour deposition, a fragment of one or the product of its earlier exchanges, and the other a co-reactant, etchant, by-product or radical that it may meet. Such reactions run where doses overlap, and are only analogues of those on a surface. The reaction was listed by rule, so the same pair may react faster in another way, and its molecules may never have been made. Each is taken as a monomer, though some, such as BH3 and many of Al's, dimerise. Formulas show which atoms are joined, and no multiple bonds.", "method": {"program": "PySCF 2.15.1, in Gaussian basis sets with density fitting. Elements beyond Kr have scalar-relativistic core potentials, and lighter ones no relativity.", "search": "The learned potential OrbMol-v2 searched each molecule's shapes, conformers and spins. It sought the path from random guesses with the bonds half made, and by drawing the free molecules together, and followed each saddle down on both sides. Isomers of one complex are taken to interconvert freely.", "structures": "The lowest few forms of each molecule and the lowest path's saddles were relaxed in ωB97X-D3(BJ), in def2-TZVP with def2-SVP on C and H. So were that path's intermediates, and the reactants' complex and the deepest one where the potential binds them by over 34 kJ/mol, in one whole spin. That functional also gave the harmonic vibrations (by finite differences), the dipoles, the Mayer bond orders and the Hirshfeld charges, whose free atoms are spherical, spin-restricted Hartree–Fock ones.", "energies": "Single points on those structures in def2-TZVPD, with no counterpoise correction. ωB97M-V is the main method, and each molecule has the spin that is lowest in it. Open shells are unrestricted, and so is a singlet saddle, pair's complex or molecule with a partly filled d shell, where ωB97X-D3(BJ) finds that lower. Those states were tested for stability only in that functional, from which the others start. The d⁰ molecules of Cr, Ru and Os were tested too, unless a doubt says otherwise, but are taken as open shells only where all four functionals prefer that by 8 kJ/mol or more, since exact exchange favours it. Other singlet molecules are restricted and untested. r²SCAN has no exact exchange, and usually puts barriers too low. Spin–orbit coupling is left out, but for the levels of free O, OH and halogen atoms, which are from separate first-order PBE0 runs in our DFT code.", "CCSD(T)": "On restricted Hartree–Fock orbitals with a frozen core, in def2-TZVPP, plus MP2's change on going to def2-QZVPP. It isn't extrapolated to a complete basis. Transition metals' outer s and p shells, and the d shells of Ga to Br and In to I, are correlated in these valence bases with no counterpoise correction, which overbinds their saddles and complexes (by up to 26 kJ/mol, or 39%, in a few tests in MP2).", "thermal_terms": "Ideal gases at 1 bar, of rigid rotors with unscaled harmonic vibrations, each in one conformer. The entropy of modes under about 100 cm⁻¹ is damped by Grimme's formula. All the methods share these terms.", "rates": "Transition-state theory from the free reactants over each saddle, with Eckart's tunnelling. That is in series with their meeting, as hard spheres 5 Å across, and with the products' parting, by detailed balance with such a meeting (or for a single product, with its falling apart at kT/h). They're forward rates, in the limit of high pressure, with any complex in a steady state. An error of 10 kJ/mol changes one eightfold at 300 °C. The shared entropies' error can be tenfold too, and isn't in the spread."}, "known_errors": ["Against measurements on small molecules, ωB97M-V missed three of our five marks. Its reaction enthalpies are off by 7 kJ/mol on average (8%) in 27 cases with no transition metal, which passed, and by 20 (24%) in 14 with one, which missed. Its 16 rates of abstraction are off threefold on average, which passed. Its 12 other rates are off twentyfold, and their changes between like cases by 106%, which missed. The worst are its only two of transition metals: Ti(NMe2)4 with NH3 is ten million times too slow, for no known reason, and Fe(CO)4 with H2, which changes spin, 20,000 times too fast. Its 20 activation energies are off by 7 kJ/mol (42%), which missed. In that order CCSD(T), which lacks that Ti case, is off by 6%, 16%, elevenfold, eightfold and 21%. Four more cases have no calculated rate. Nearly all the rates are of silanes and germanes, and none is of Mo, W, Ru, Rh or Ir, nor of an exchange between centres, a silylation, an addition to an oxo or a transfer of O.", "In 47 random cases with a rate, most of them small, a separate search from other random starts gave one over ten times higher in 1 (2%), by 300,000 times, and over ten times lower in 2.", "DFT refines only the potential's lowest saddle for a stage, unless that fails. "], "molecules": {"Ga(C2H5)F2": {"spin": "singlet", "reacting_bonds": ["Ga–F 1.75 Å, order 0.99"], "charges_e": ["Ga +0.67"], "dipole_D": 3.73, "symmetry_number": 1}, "Zn(C2H5)2": {"spin": "singlet", "reacting_bonds": ["Zn–C 1.96 Å, order 0.97"], "charges_e": ["Zn +0.48"], "dipole_D": 0.13, "symmetry_number": 2}, "Ga(C2H5)2F": {"spin": "singlet", "reacting_bonds": ["Ga–C 1.96 Å, order 1.03"], "charges_e": ["Ga +0.57"], "dipole_D": 2.78, "symmetry_number": 2}, "Zn(C2H5)F": {"spin": "singlet", "reacting_bonds": ["Zn–F 1.76 Å, order 0.79"], "charges_e": ["Zn +0.56"], "dipole_D": 2.9, "symmetry_number": 1}}, "reaction_enthalpy_at_298_K_kJ_mol": {"ωB97M-V": -13.3, "PW6B95-D3(BJ)": -12.6, "PBE0-D3(BJ)": -12.5, "r²SCAN-D4": -12.8, "CCSD(T)": -8.9, "range": "4.4 kJ/mol, 37% of their mean size", "signs": "agree"}, "of_which_zero_point_kJ_mol": 0.8, "reaction_entropy_at_298_K_J_mol_K": -10.4, "ωB97M-V_reaction_free_energy_at_1_bar_kJ_mol": {"100 °C": -9.5, "200 °C": -8.5, "300 °C": -7.6, "400 °C": -6.6}, "paths": [{"whole_spin": "singlet", "tries": 88, "path": "The lowest found. A lower one may exist.", "stages": [{"no_barrier": "On the potential the free reactants can fall together into the products' complex with no barrier. ωB97X-D3(BJ) single points at 24 places on that approach, from +3 to -175 kJ/mol over those molecules in their lowest spins, show none over 4 kJ/mol, though one between two of them wouldn't show, and that functional and basis tend to bind more than ωB97M-V does."}], "lowest_complexes_found": [{"what": "the products' complex", "enthalpy_over_the_free_reactants_at_298_K_kJ_mol": {"ωB97M-V": -169.1, "PW6B95-D3(BJ)": -164.4, "PBE0-D3(BJ)": -160.3, "r²SCAN-D4": -171.1, "range": "10.8 kJ/mol, 6% of their mean size", "signs": "agree"}, "entropy_at_298_K_J_mol_K": -175.3, "parting": ["Ga–F 1.95 Å, order 0.44", "Zn–C 4.13 Å, order 0.00"], "forming": ["Ga–C 1.96 Å, order 1.03", "Zn–F 1.96 Å, order 0.39"], "other_bonds_between_the_two": ["F–Zn 1.97 Å, order 0.38"], "charge_on_the_first_reactants_atoms_e": -0.21}, {"what": "the reactants' complex", "enthalpy_over_the_free_reactants_at_298_K_kJ_mol": {"ωB97M-V": -46.8, "PW6B95-D3(BJ)": -44.9, "PBE0-D3(BJ)": -39.7, "r²SCAN-D4": -51.3, "range": "11.6 kJ/mol, 25% of their mean size", "signs": "agree"}, "entropy_at_298_K_J_mol_K": -182.5, "parting": ["Ga–F 1.77 Å, order 0.88", "Zn–C 1.98 Å, order 0.91"], "forming": ["Ga–C 3.28 Å, order 0.00", "Zn–F 2.58 Å, order 0.08"], "other_bonds_between_the_two": ["Ga–C 2.60 Å, order 0.17"], "charge_on_the_first_reactants_atoms_e": -0.02}]}], "rates": {"no_saddle": "The methods enter only by the reaction's free energy, so their agreement says nothing of the rate's error.", "°C": [100, 200, 300, 400], "log10_rate_constant_cm3_per_molecule_and_s": {"ωB97M-V": [-9.6, -9.6, -9.5, -9.5], "PW6B95-D3(BJ)": [-9.6, -9.6, -9.6, -9.6], "PBE0-D3(BJ)": [-9.6, -9.6, -9.6, -9.6], "r²SCAN-D4": [-9.6, -9.6, -9.6, -9.6], "CCSD(T)": [-9.6, -9.6, -9.6, -9.7], "range": [0.0, 0.0, 0.1, 0.2]}, "ωB97M-V_log10_chance_per_collision": [0.0, 0.0, -0.1, -0.1], "ωB97M-V_limited_at_300_°C_by": "the reactants' meeting, so this is only a ceiling, and the need to line up can make the real rate far lower"}, "doubts": ["Some of these results are doubtful; see the notes after them."], "notes_on_the_results": {"doubts": ["At 100 °C and 1 bar a complex's free energy in ωB97M-V is 93 kJ/mol under both the free reactants' and the products'. So once collisions have cooled it the pair can be held there, and the products may come far more slowly than this rate, which counts only free reactants."]}, "run_times": ["search over shapes, conformers and spins, with the learned potential OrbMol-v2, 4 runs (9 to 16 atoms): 17 to 54 s each on 4 vCPUs (AMD EPYC).", "ωB97X-D3(BJ) relaxations and vibrations, and single points in four functionals, in PySCF, 3 runs (10 to 16 atoms): 179 to 771 s each on 8 vCPUs (AMD EPYC, Intel Xeon).", "ωB97X-D3(BJ) relaxations and vibrations, and single points in four functionals, in PySCF (9 atoms): 162 s on 4 vCPUs (AMD EPYC).", "search for a reaction's path, with the learned potential OrbMol-v2 (25 atoms): 804 s on 16 vCPUs (AMD EPYC).", "ωB97X-D3(BJ) single points along a path, in PySCF (25 atoms): 1,011 s on 16 vCPUs (AMD EPYC).", "ωB97X-D3(BJ) relaxation of a complex, its vibrations, and single points in four functionals, in PySCF, 2 runs (25 atoms): 1,789 to 4,398 s each on 16 vCPUs (AMD EPYC).", "CCSD(T) in a triple-zeta basis, and MP2 in that and a quadruple-zeta one, in PySCF, 2 runs (9 to 10 atoms): 430 to 478 s each on 8 vCPUs (AMD EPYC, Intel Xeon).", "CCSD(T) in a triple-zeta basis, and MP2 in that and a quadruple-zeta one, in PySCF, 2 runs (15 to 16 atoms): 1,568 to 1,970 s each on 16 vCPUs (AMD EPYC)."]}